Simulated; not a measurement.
{"series": "Adsorption of the hydrogen halides on bare β-Si₃N₄(10-10), beyond DFT", "what_changes": "the halogen", "about": "These values are gathered from the members' own records, and the series may have further members that aren't given here. A pair of members is compared in the methods that have both. The methods disagree on it if two put it in opposite orders, each by more than any stated margin, and it's otherwise too close to tell if one is within that margin. Signs are counted likewise. A percentage is null where the mean size is within the margin. Agreement between methods doesn't show that they're right.", "quantities": [{"quantity": "adsorption energy, in eV", "methods_and_checks": ["Plane-wave PAW DFT, with one adsorbate in a periodic slab's cell. A learned potential proposed the poses, r²SCAN+rVV10 relaxed the best, and the other functionals took its lowest structure, which they relaxed again on metals and left as it was elsewhere, so another form may be lower in them. Each value is for the lowest structure found in which the adsorbate stays whole, counted from the clean slab and the free adsorbate, and is negative for binding. A member that reacted in every start, or in effect in its lowest structure, is missing. Reactions weren't searched for and no barrier was calculated, so a member with no remark on a lower product may be only metastable too. Members can also differ in their cell, as each one's coverage shows, and unlike surfaces in their slab's thickness and in how fully they're ended. The methods beyond DFT are single points on r²SCAN+rVV10's structures. The RPA takes the whole slab and PBEsol's orbitals, and rSE adds renormalised single excitations. A CCSD(T)-corrected value is RPA+rSE's on the slab, or failing that r²SCAN+rVV10's, plus CCSD(T)'s difference from it on a capped cluster."], "members": [{"member": "HF", "note": "0.8 per nm²; F bonded to the surface's Si at 1.99 Å; the search also met a lower product of a reaction, at -4.78 eV in r²SCAN+rVV10; in r²SCAN+rVV10 its class is unchecked against measurements; in RPA+rSE its class is unchecked against measurements", "RPA+rSE": -0.6, "RPA": -0.52, "r²SCAN+rVV10": -0.71, "rev-vdW-DF2": -0.58, "RPBE-D3": -0.48, "HSE06-D3": -0.63, "ωB97M-V": -0.7}, {"member": "HCl", "note": "0.8 per nm²; Cl bonded to the surface's Si at 2.48 Å; the search also met a lower product of a reaction, at -4.26 eV in r²SCAN+rVV10; in r²SCAN+rVV10 its class is unchecked against measurements; in RPA+rSE its class is unchecked against measurements", "RPA+rSE": -0.57, "RPA": -0.49, "r²SCAN+rVV10": -0.66, "rev-vdW-DF2": -0.6, "RPBE-D3": -0.57, "HSE06-D3": -0.69, "ωB97M-V": -0.65}], "agreement": {"margin": 0.05, "all methods": {"on_each_member's_sign": {"agree": 2, "disagree": 0}, "on_each_pair's_order": {"agree": 0, "disagree": 0, "too_close_to_tell": 1}}, "RPA against RPA+rSE": {"on_each_member's_sign": {"agree": 2, "disagree": 0}, "on_each_pair's_order": {"agree": 0, "disagree": 0, "too_close_to_tell": 1}, "mean_difference": 0.08, "mean_absolute_difference_as_percent_of_the_mean_size": 13.7, "mean_absolute_difference_in_changes_between_members_as_percent_of_their_mean_size": null}, "r²SCAN+rVV10 against RPA+rSE": {"on_each_member's_sign": {"agree": 2, "disagree": 0}, "on_each_pair's_order": {"agree": 0, "disagree": 0, "too_close_to_tell": 1}, "mean_difference": -0.1, "mean_absolute_difference_as_percent_of_the_mean_size": 17.1, "mean_absolute_difference_in_changes_between_members_as_percent_of_their_mean_size": null}, "rev-vdW-DF2 against RPA+rSE": {"on_each_member's_sign": {"agree": 2, "disagree": 0}, "on_each_pair's_order": {"agree": 0, "disagree": 0, "too_close_to_tell": 1}, "mean_difference": -0.005, "mean_absolute_difference_as_percent_of_the_mean_size": 4.3, "mean_absolute_difference_in_changes_between_members_as_percent_of_their_mean_size": null}, "RPBE-D3 against RPA+rSE": {"on_each_member's_sign": {"agree": 2, "disagree": 0}, "on_each_pair's_order": {"agree": 0, "disagree": 0, "too_close_to_tell": 1}, "mean_difference": 0.06, "mean_absolute_difference_as_percent_of_the_mean_size": 10.3, "mean_absolute_difference_in_changes_between_members_as_percent_of_their_mean_size": null}, "HSE06-D3 against RPA+rSE": {"on_each_member's_sign": {"agree": 2, "disagree": 0}, "on_each_pair's_order": {"agree": 0, "disagree": 0, "too_close_to_tell": 1}, "mean_difference": -0.075, "mean_absolute_difference_as_percent_of_the_mean_size": 12.8, "mean_absolute_difference_in_changes_between_members_as_percent_of_their_mean_size": null}, "ωB97M-V against RPA+rSE": {"on_each_member's_sign": {"agree": 2, "disagree": 0}, "on_each_pair's_order": {"agree": 0, "disagree": 0, "too_close_to_tell": 1}, "mean_difference": -0.09, "mean_absolute_difference_as_percent_of_the_mean_size": 15.4, "mean_absolute_difference_in_changes_between_members_as_percent_of_their_mean_size": null}}}]}